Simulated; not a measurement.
{"reaction": "ZnCl2 + Si2Cl6 → Zn(SiCl3)Cl + SiCl4", "what": "Silylation in the gas: Cl on Zn changes places with SiCl3 on the Si of Si2Cl6.", "about": "One reaction of two uncharged molecules in the gas. The first is a precursor for atomic layer or chemical vapour deposition, a fragment of one or the product of its earlier exchanges, and the other a co-reactant, etchant, by-product or radical that it may meet. Such reactions run where doses overlap, and are only analogues of those on a surface. The reaction was listed by rule, so the same pair may react faster in another way, and its molecules may never have been made. Each is taken as a monomer, though some, such as BH3 and many of Al's, dimerise. Formulas show which atoms are joined, and no multiple bonds.", "method": {"program": "PySCF 2.15.1, in Gaussian basis sets with density fitting. Elements beyond Kr have scalar-relativistic core potentials, and lighter ones no relativity.", "search": "The learned potential OrbMol-v2 searched each molecule's shapes, conformers and spins. It sought the path from random guesses with the bonds half made, and by drawing the free molecules together, and followed each saddle down on both sides. Isomers of one complex are taken to interconvert freely.", "structures": "The lowest few forms of each molecule and the lowest path's saddles were relaxed in ωB97X-D3(BJ), in def2-TZVP with def2-SVP on C and H. So were that path's intermediates, and the reactants' complex and the deepest one where the potential binds them by over 34 kJ/mol, in one whole spin. That functional also gave the harmonic vibrations (by finite differences), the dipoles, the Mayer bond orders and the Hirshfeld charges, whose free atoms are spherical, spin-restricted Hartree–Fock ones.", "energies": "Single points on those structures in def2-TZVPD, with no counterpoise correction. ωB97M-V is the main method, and each molecule has the spin that is lowest in it. Open shells are unrestricted, and so is a singlet saddle, pair's complex or molecule with a partly filled d shell, where ωB97X-D3(BJ) finds that lower. Those states were tested for stability only in that functional, from which the others start. The d⁰ molecules of Cr, Ru and Os were tested too, unless a doubt says otherwise, but are taken as open shells only where all four functionals prefer that by 8 kJ/mol or more, since exact exchange favours it. Other singlet molecules are restricted and untested. r²SCAN has no exact exchange, and usually puts barriers too low. Spin–orbit coupling is left out, but for the levels of free O, OH and halogen atoms, which are from separate first-order PBE0 runs in our DFT code.", "CCSD(T)": "On restricted Hartree–Fock orbitals with a frozen core, in def2-TZVPP, plus MP2's change on going to def2-QZVPP. It isn't extrapolated to a complete basis. Transition metals' outer s and p shells, and the d shells of Ga to Br and In to I, are correlated in these valence bases with no counterpoise correction, which overbinds their saddles and complexes (by up to 26 kJ/mol, or 39%, in a few tests in MP2).", "thermal_terms": "Ideal gases at 1 bar, of rigid rotors with unscaled harmonic vibrations, each in one conformer. The entropy of modes under about 100 cm⁻¹ is damped by Grimme's formula. All the methods share these terms.", "rates": "Transition-state theory from the free reactants over each saddle, with Eckart's tunnelling. That is in series with their meeting, as hard spheres 5 Å across, and with the products' parting, by detailed balance with such a meeting (or for a single product, with its falling apart at kT/h). They're forward rates, in the limit of high pressure, with any complex in a steady state. An error of 10 kJ/mol changes one eightfold at 300 °C. The shared entropies' error can be tenfold too, and isn't in the spread."}, "known_errors": ["Against measurements on small molecules, ωB97M-V missed three of our five marks. Its reaction enthalpies are off by 7 kJ/mol on average (8%) in 27 cases with no transition metal, which passed, and by 20 (24%) in 14 with one, which missed. Its 16 rates of abstraction are off threefold on average, which passed. Its 12 other rates are off twentyfold, and their changes between like cases by 106%, which missed. The worst are its only two of transition metals: Ti(NMe2)4 with NH3 is ten million times too slow, for no known reason, and Fe(CO)4 with H2, which changes spin, 20,000 times too fast. Its 20 activation energies are off by 7 kJ/mol (42%), which missed. In that order CCSD(T), which lacks that Ti case, is off by 6%, 16%, elevenfold, eightfold and 21%. Four more cases have no calculated rate. Nearly all the rates are of silanes and germanes, and none is of Mo, W, Ru, Rh or Ir, nor of an exchange between centres, a silylation, an addition to an oxo or a transfer of O.", "In 47 random cases with a rate, most of them small, a separate search from other random starts gave one over ten times higher in 1 (2%), by 300,000 times, and over ten times lower in 2.", "DFT refines only the potential's lowest saddle for a stage, unless that fails. "], "molecules": {"ZnCl2": {"spin": "singlet", "reacting_bonds": ["Zn–Cl 2.08 Å, order 1.10"], "charges_e": ["Zn +0.56"], "dipole_D": 0.03, "symmetry_number": 2}, "Si2Cl6": {"spin": "singlet", "reacting_bonds": ["Si–Si 2.31 Å, order 0.90"], "charges_e": ["Si +0.24"], "dipole_D": 0.0, "symmetry_number": 6}, "Zn(SiCl3)Cl": {"spin": "singlet", "reacting_bonds": ["Zn–Si 2.33 Å, order 0.90"], "charges_e": ["Zn +0.45"], "dipole_D": 0.49, "symmetry_number": 3}, "SiCl4": {"spin": "singlet", "reacting_bonds": ["Si–Cl 2.02 Å, order 1.25"], "charges_e": ["Si +0.34"], "dipole_D": 0.01, "symmetry_number": 12}}, "reaction_enthalpy_at_298_K_kJ_mol": {"ωB97M-V": -6.3, "PW6B95-D3(BJ)": -1.4, "PBE0-D3(BJ)": 1.8, "r²SCAN-D4": -2.1, "CCSD(T)": 2.9, "range": "9.2 kJ/mol, of values near zero", "signs": "differ"}, "of_which_zero_point_kJ_mol": 0.4, "reaction_entropy_at_298_K_J_mol_K": 11.6, "ωB97M-V_reaction_free_energy_at_1_bar_kJ_mol": {"100 °C": -11.1, "200 °C": -13.0, "300 °C": -14.9, "400 °C": -16.9}, "paths": [{"whole_spin": "singlet", "tries": 192, "path": "The lowest found. A lower one may exist.", "stages": [{"saddle_between": "the reactants' complex and the products' complex, by descents in DFT", "imaginary_mode_cm-1": "135i", "enthalpy_over_the_free_reactants_at_298_K_kJ_mol": {"ωB97M-V": 147.8, "PW6B95-D3(BJ)": 130.0, "PBE0-D3(BJ)": 138.9, "r²SCAN-D4": 139.4, "CCSD(T)": 156.3, "range": "26.3 kJ/mol, 18% of their mean size", "signs": "agree"}, "of_which_zero_point_kJ_mol": 0.9, "entropy_at_298_K_J_mol_K": -158.0, "parting": ["Zn–Cl 2.47 Å, order 0.40", "Si–Si 2.76 Å, order 0.43"], "forming": ["Zn–Si 2.47 Å, order 0.48", "Si–Cl 2.18 Å, order 0.89"], "other_bonds_between_the_two": ["Zn–Cl 2.73 Å, order 0.20", "Zn–Si 2.70 Å, order 0.21", "Zn–Cl 2.64 Å, order 0.23"], "charge_on_the_first_reactants_atoms_e": 0.02, "structure_Å": "Zn 0.00 0.00 0.00; Cl 0.13 0.66 2.01; Cl -0.60 1.24 -2.05; Cl -2.34 -1.40 -0.13; Si -0.74 -1.92 -1.38; Cl -0.16 -3.76 -0.79; Cl -1.58 -2.00 -3.24; Si 1.03 -0.12 -2.49; Cl 2.36 0.53 -1.05; Cl 1.46 0.80 -4.27; Cl 1.76 -1.99 -2.98"}]}], "rates": {"°C": [100, 200, 300, 400], "log10_rate_constant_cm3_per_molecule_and_s": {"ωB97M-V": [-35.4, -30.9, -27.9, -25.8], "PW6B95-D3(BJ)": [-32.9, -28.9, -26.3, -24.4], "PBE0-D3(BJ)": [-34.2, -29.9, -27.1, -25.1], "r²SCAN-D4": [-34.2, -30.0, -27.1, -25.2], "CCSD(T)": [-36.6, -31.8, -28.7, -26.5], "range": [3.7, 2.9, 2.4, 2.1]}, "ωB97M-V_log10_chance_per_collision": [-25.8, -21.3, -18.4, -16.3], "ωB97M-V_limited_at_300_°C_by": "a saddle", "ωB97M-V_tunnelling_factor_at_the_highest_saddle": [1.0, 1.0, 1.0, 1.0]}, "run_times": ["search over shapes, conformers and spins, with the learned potential OrbMol-v2, 4 runs (3 to 8 atoms): 10 to 23 s each on 4 vCPUs (AMD EPYC, Intel Xeon).", "ωB97X-D3(BJ) relaxations and vibrations, and single points in four functionals, in PySCF (3 atoms): 63 s on 4 vCPUs (Intel Xeon).", "ωB97X-D3(BJ) relaxations and vibrations, and single points in four functionals, in PySCF, 3 runs (5 to 8 atoms): 105 to 576 s each on 8 vCPUs (AMD EPYC).", "search for a reaction's path, with the learned potential OrbMol-v2, 2 runs (11 atoms): 238 to 382 s each on 16 vCPUs (AMD EPYC).", "ωB97X-D3(BJ) saddle search and vibrations, and single points in four functionals, in PySCF (11 atoms): 4,973 s on 16 vCPUs (AMD EPYC).", "CCSD(T) in a triple-zeta basis, and MP2 in that and a quadruple-zeta one, in PySCF (11 atoms): 22,674 s on 32 vCPUs (AMD EPYC).", "CCSD(T) in a triple-zeta basis, and MP2 in that and a quadruple-zeta one, in PySCF (3 atoms): 117 s on 4 vCPUs (Intel Xeon).", "CCSD(T) in a triple-zeta basis, and MP2 in that and a quadruple-zeta one, in PySCF, 2 runs (6 to 8 atoms): 963 to 1,452 s each on 16 vCPUs (AMD EPYC, Intel Xeon).", "CCSD(T) in a triple-zeta basis, and MP2 in that and a quadruple-zeta one, in PySCF (5 atoms): 164 s on 8 vCPUs (AMD EPYC)."]}